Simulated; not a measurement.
{"series": "Paramagnetic pairs with Ag on a site of Zn in wurtzite ZnO, at the charge 0", "what_changes": "its partner (a small v is a vacancy)", "about": "These values are gathered from the members' own records, and the series may have further members that aren't given here. A pair of members is compared in the methods that have both. The methods disagree on it if two put it in opposite orders, each by more than any stated margin, and it's otherwise too close to tell if one is within that margin. Signs are counted likewise. A percentage is null where the mean size is within the margin. Agreement between methods doesn't show that they're right.", "quantities": [{"quantity": "the principal hyperfine coupling of ¹⁷O, for the shell and along the axis where it's largest in HSE06, in MHz", "methods_and_checks": ["These are calculated by DFT in VASP, in HSE06, a dielectric-dependent PBE0, r²SCAN and PBEsol, all at HSE06's static structure, with no spin–orbit coupling. Even in the hybrids, a small isotropic part can be off by tens of per cent or more for that reason, as each record's tests on radicals show. Each cell has one k-point. For the same spin density a coupling goes as 1/S. Against measured couplings, HSE06's median error in size was 7% for nuclei other than transition-metal guests' own, which passed our check, and 39% for those, which missed it: d³ and d⁵ ions were too small, and the d⁷ and d⁸ ions of Co, Ni and Cu too large."], "members": [{"member": "Li_Zn, S = 1", "HSE06": -97.6, "DD-PBE0": -95.2, "r²SCAN": -91.6, "PBEsol": -59.5}, {"member": "Mg_Zn, S = 1/2", "HSE06": -79.6, "DD-PBE0": -78.3, "r²SCAN": -79.7, "PBEsol": -56.3}, {"member": "N_O, S = 1", "note": "another state is close", "HSE06": -26.8, "DD-PBE0": -26.7, "r²SCAN": -31.8, "PBEsol": -24.9}, {"member": "Na_Zn, S = 1", "HSE06": -88.4, "DD-PBE0": -86.1, "r²SCAN": -82.5, "PBEsol": -54.5}, {"member": "S_O, S = 1/2", "HSE06": -41.9, "DD-PBE0": -41.4, "r²SCAN": -44.7, "PBEsol": -35.7}, {"member": "v_O, S = 1/2", "note": "never the lowest charge", "HSE06": -27.0, "DD-PBE0": -26.8, "r²SCAN": -26.9, "PBEsol": -22.4}, {"member": "v_Zn, S = 1/2", "HSE06": -312.0, "DD-PBE0": -306.0, "r²SCAN": -252.0}]}, {"quantity": "the principal hyperfine coupling of ⁶⁷Zn, for the shell and along the axis where it's largest in HSE06, in MHz", "methods_and_checks": ["These are calculated by DFT in VASP, in HSE06, a dielectric-dependent PBE0, r²SCAN and PBEsol, all at HSE06's static structure, with no spin–orbit coupling. Even in the hybrids, a small isotropic part can be off by tens of per cent or more for that reason, as each record's tests on radicals show. Each cell has one k-point. For the same spin density a coupling goes as 1/S. Against measured couplings, HSE06's median error in size was 7% for nuclei other than transition-metal guests' own, which passed our check, and 39% for those, which missed it: d³ and d⁵ ions were too small, and the d⁷ and d⁸ ions of Co, Ni and Cu too large."], "members": [{"member": "Li_Zn, S = 1", "HSE06": -7.69, "DD-PBE0": -7.63, "r²SCAN": -8.51, "PBEsol": -6.84}, {"member": "Mg_Zn, S = 1/2", "note": "In PBEsol this coupling differs between the one k-point and a mesh by 11% of the larger.", "HSE06": -6.54, "DD-PBE0": -6.49, "r²SCAN": -7.7, "PBEsol": -6.24}, {"member": "N_O, S = 1", "note": "another state is close", "HSE06": -14.8, "DD-PBE0": -14.6, "r²SCAN": -16.9, "PBEsol": -12.4}, {"member": "Na_Zn, S = 1", "HSE06": -7.18, "DD-PBE0": -7.16, "r²SCAN": -7.45, "PBEsol": -5.71}, {"member": "S_O, S = 1/2", "HSE06": -5.4, "DD-PBE0": -5.33, "r²SCAN": -7.08, "PBEsol": -3.93}, {"member": "v_O, S = 1/2", "note": "never the lowest charge", "HSE06": 84.3, "DD-PBE0": 83.2, "r²SCAN": 75.9, "PBEsol": 68.9}, {"member": "v_Zn, S = 1/2", "HSE06": -20.5, "DD-PBE0": -20.7, "r²SCAN": -22.6}]}]}